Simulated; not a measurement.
{"material": "amorphous As₂₁Ga₁₃Te₆₆", "family": "chalcogenide glasses", "design": {"Ge": 0, "As": 21, "Sb": 0, "Si": 0, "Ga": 13, "chalcogens": {"Te": 100}}, "nominal_atomic_percent": {"As": 21, "Ga": 13, "Te": 66.0}, "method": "One small cell of this glass, which a learned potential quenched from the melt. r²SCAN-D3 in the DFT code relaxed the atoms without spin, in a cell whose volume the potential had set, and HSE06 was run on the result. A gap lies between a cell's highest filled and lowest empty levels at Γ. The gap without tail states leaves about four orbitals per hundred atoms out of each band. The formation energy is from the elements' crystals, with no correction. The quench is many orders of magnitude faster than any real melt's, and the glass has no hydrogen or pores, so a deposited film may be denser or lighter. This composition may crystallise or unmix when it is really melted. In tests r²SCAN-D3 lowered the potential's resting cells by 20 to 75 meV/atom, so the potential's structures are approximate.", "check_against_measurements": "None of these values has been checked against measurements.", "atoms_in_the_cell": {"As": 17, "Ga": 11, "Te": 54}, "shows_crystalline_order": false, "formation_energy_ev_per_atom": -0.021, "r2scan_gap_ev": 0.548, "r2scan_gap_without_tail_states_ev": 0.904, "hse06_gap_ev": 0.764, "hse06_gap_without_tail_states_ev": 1.226, "relaxation": {"converged": true, "steps": 14, "energy_change_ev": -2.093, "largest_force_left_ev_per_angstrom": 0.046}, "structure_from_the_learned_potential": {"cubic_cell_side_angstrom": 14.034, "positions_angstrom": {"As": [[0.709, 13.836, 10.606], [4.775, 11.744, 11.845], [12.911, 12.422, 13.895], [6.538, 11.456, 8.844], [9.226, 2.465, 5.327], [5.441, 2.487, 9.153], [3.78, 2.659, 7.287], [4.269, 1.186, 12.502], [3.677, 5.036, 4.026], [12.972, 11.928, 5.307], [12.4, 0.314, 5.259], [9.654, 1.615, 3.02], [10.87, 9.695, 0.278], [2.014, 3.148, 9.074], [0.97, 7.852, 11.459], [5.564, 13.371, 13.586], [5.871, 3.928, 3.458]], "Ga": [[2.188, 8.068, 2.606], [8.219, 12.895, 5.359], [9.929, 3.556, 11.739], [10.447, 6.106, 5.943], [12.532, 5.036, 9.339], [12.678, 1.85, 13.561], [8.631, 11.281, 11.933], [6.744, 5.629, 7.164], [1.117, 12.874, 12.851], [7.396, 10.252, 0.794], [7.189, 3.512, 0.038]], "Te": [[2.214, 0.918, 0.163], [11.266, 4.017, 14.011], [3.352, 0.029, 10.191], [3.953, 12.891, 1.592], [11.748, 11.661, 8.734], [6.712, 5.841, 12.959], [1.539, 5.877, 1.176], [1.896, 7.613, 8.999], [6.463, 9.661, 12.343], [10.763, 6.891, 8.528], [11.39, 2.737, 9.73], [0.24, 11.391, 9.739], [2.16, 13.602, 6.588], [4.913, 3.055, 1.172], [8.957, 3.971, 2.014], [7.934, 9.433, 7.862], [6.444, 7.46, 9.054], [8.415, 12.949, 9.947], [4.043, 9.378, 5.949], [7.463, 0.103, 3.028], [13.354, 5.794, 11.718], [4.742, 8.011, 1.997], [12.954, 8.086, 0.614], [0.569, 10.0, 1.774], [11.719, 13.942, 12.068], [10.597, 9.587, 11.694], [0.537, 4.879, 7.688], [12.308, 9.017, 7.189], [13.948, 4.472, 3.218], [5.961, 12.852, 6.691], [2.631, 10.725, 12.923], [1.292, 12.405, 4.193], [9.278, 10.579, 4.847], [1.736, 8.096, 5.186], [4.03, 4.388, 10.33], [8.023, 6.511, 5.105], [5.586, 10.544, 2.701], [10.071, 0.287, 6.695], [12.168, 7.688, 4.735], [13.95, 1.049, 7.267], [5.614, 1.66, 4.771], [0.817, 2.983, 12.68], [3.415, 9.955, 8.589], [7.701, 3.458, 8.228], [11.296, 11.608, 3.277], [8.069, 1.826, 12.339], [8.867, 12.367, 0.31], [8.96, 8.225, 1.294], [13.097, 0.337, 1.622], [2.026, 2.969, 4.097], [8.863, 5.932, 11.27], [2.976, 6.827, 12.824], [11.488, 3.735, 5.546], [4.129, 5.259, 6.645]]}}, "structure_relaxed_by_dft": {"cubic_cell_side_angstrom": 14.034, "positions_angstrom": {"As": [[0.754, 13.679, 10.483], [4.915, 11.817, 11.828], [12.856, 12.705, 13.935], [6.595, 11.389, 8.964], [9.205, 2.618, 5.346], [5.554, 2.394, 9.15], [3.971, 2.629, 7.26], [4.194, 1.088, 12.313], [3.75, 4.97, 4.082], [12.557, 11.599, 5.346], [12.166, 0.048, 5.366], [9.657, 1.601, 3.094], [10.998, 9.899, 0.622], [2.201, 2.889, 9.153], [1.027, 7.784, 11.269], [5.49, 13.443, 13.619], [5.86, 3.806, 3.51]], "Ga": [[2.085, 8.031, 2.536], [8.036, 12.865, 5.299], [9.593, 3.818, 11.616], [10.638, 6.054, 5.859], [12.567, 4.934, 9.434], [12.672, 2.2, 13.515], [8.807, 11.426, 12.025], [6.805, 5.647, 7.165], [1.061, 12.821, 12.815], [7.538, 10.454, 0.862], [7.083, 3.571, 14.029]], "Te": [[2.105, 1.006, 13.908], [11.09, 4.376, 13.906], [3.336, 13.908, 10.023], [3.909, 12.88, 1.649], [11.821, 11.493, 9.435], [6.764, 6.036, 13.252], [1.813, 5.882, 1.019], [1.738, 7.118, 8.759], [6.644, 9.82, 12.48], [10.882, 6.77, 8.475], [11.163, 2.823, 9.794], [0.473, 11.223, 9.573], [1.804, 13.625, 6.515], [4.902, 3.009, 1.243], [9.034, 3.9, 1.921], [8.162, 9.394, 8.242], [6.336, 7.501, 9.243], [8.415, 12.995, 9.979], [4.358, 8.477, 5.546], [7.362, 0.284, 3.076], [13.278, 5.78, 11.793], [4.693, 8.272, 2.085], [12.815, 8.025, 0.906], [0.64, 9.995, 1.494], [11.778, 0.231, 12.058], [10.896, 9.862, 11.744], [0.552, 4.676, 7.819], [11.991, 9.088, 7.178], [0.134, 4.39, 2.863], [5.884, 12.704, 6.78], [2.733, 10.739, 12.807], [0.845, 12.08, 4.28], [9.029, 10.572, 4.633], [1.558, 7.851, 5.109], [4.081, 4.269, 10.399], [8.145, 6.591, 5.185], [5.594, 10.843, 2.699], [9.823, 0.355, 6.657], [12.336, 7.727, 4.709], [13.51, 0.621, 7.597], [5.672, 1.638, 5.036], [0.807, 3.341, 12.484], [4.144, 9.199, 8.244], [7.729, 3.55, 8.338], [11.022, 11.792, 3.177], [7.912, 1.976, 12.242], [8.943, 12.587, 0.384], [9.065, 8.369, 1.399], [13.24, 0.731, 1.578], [2.089, 2.95, 4.144], [8.698, 6.334, 11.314], [3.135, 6.997, 12.466], [11.597, 3.657, 5.38], [4.195, 5.237, 6.701]]}}, "run_times": ["a learned potential's quench at 0.5 K/ps in LAMMPS, 4 melts to a run, 4 runs (400 atoms): 4,059 to 4,099 s each on 4 vCPUs (Intel Xeon).", "a learned potential's quench of 6 small cells in LAMMPS (82 atoms): 199 s on 4 vCPUs (AMD EPYC).", "r²SCAN-D3 relaxation, 6 runs (77 to 82 atoms): 182 to 665 s each on 16 vCPUs (AMD EPYC, Intel Xeon).", "r²SCAN-D3 single point, 6 runs (77 to 82 atoms): 10 to 62 s each on 16 vCPUs (AMD EPYC, Intel Xeon).", "HSE06 single point, 6 runs (77 to 82 atoms): 24 to 109 s each on 16 vCPUs (AMD EPYC, Intel Xeon)."]}